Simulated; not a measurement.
{"material": "amorphous Si₁₈As₁₂Te₇₀", "family": "chalcogenide glasses", "design": {"Ge": 0, "As": 12, "Sb": 0, "Si": 18, "Ga": 0, "chalcogens": {"Te": 100}}, "nominal_atomic_percent": {"Si": 18, "As": 12, "Te": 70.0}, "method": "One small cell of this glass, which a learned potential quenched from the melt. r²SCAN-D3 in the DFT code relaxed the atoms without spin, in a cell whose volume the potential had set, and HSE06 was run on the result. A gap lies between a cell's highest filled and lowest empty levels at Γ. The gap without tail states leaves about four orbitals per hundred atoms out of each band. The formation energy is from the elements' crystals, with no correction. The quench is many orders of magnitude faster than any real melt's, and the glass has no hydrogen or pores, so a deposited film may be denser or lighter. This composition may crystallise or unmix when it is really melted. In tests r²SCAN-D3 lowered the potential's resting cells by 20 to 75 meV/atom, so the potential's structures are approximate.", "check_against_measurements": "None of these values has been checked against measurements.", "atoms_in_the_cell": {"As": 10, "Si": 15, "Te": 58}, "shows_crystalline_order": false, "formation_energy_ev_per_atom": 0.063, "r2scan_gap_ev": 0.722, "r2scan_gap_without_tail_states_ev": 1.072, "hse06_gap_ev": 1.032, "hse06_gap_without_tail_states_ev": 1.462, "relaxation": {"converged": true, "steps": 12, "energy_change_ev": -2.008, "largest_force_left_ev_per_angstrom": 0.03}, "structure_from_the_learned_potential": {"cubic_cell_side_angstrom": 14.303, "positions_angstrom": {"As": [[10.238, 6.295, 3.225], [5.662, 9.085, 12.804], [10.057, 12.804, 3.508], [12.858, 5.587, 9.729], [5.7, 9.289, 5.837], [5.557, 7.224, 11.161], [13.786, 6.39, 13.146], [6.913, 12.527, 12.829], [4.017, 8.447, 9.567], [5.576, 1.874, 11.796]], "Si": [[9.113, 1.975, 4.875], [12.457, 13.096, 3.456], [13.959, 11.665, 11.097], [11.431, 12.604, 14.131], [5.731, 8.128, 7.907], [3.936, 10.366, 3.187], [5.464, 1.533, 4.163], [4.358, 12.299, 4.494], [7.844, 10.437, 10.361], [6.216, 4.004, 12.776], [8.584, 13.708, 11.601], [8.892, 5.218, 14.287], [2.715, 13.88, 4.904], [1.571, 8.242, 0.679], [0.81, 0.947, 11.069]], "Te": [[11.488, 9.658, 8.513], [2.844, 6.311, 1.696], [13.4, 7.858, 1.047], [12.817, 0.909, 4.829], [9.315, 9.515, 4.971], [5.059, 11.612, 6.847], [11.37, 3.406, 9.881], [2.898, 6.269, 8.616], [14.153, 9.995, 9.164], [13.859, 2.844, 12.182], [0.422, 4.4, 1.836], [9.587, 12.195, 9.81], [3.997, 2.424, 2.305], [8.73, 0.166, 6.577], [8.112, 8.565, 8.664], [9.552, 0.95, 2.572], [11.801, 7.089, 11.594], [11.414, 13.941, 6.932], [8.242, 5.189, 11.838], [13.678, 11.206, 4.644], [2.048, 11.51, 11.866], [1.582, 2.796, 14.094], [9.809, 11.375, 1.313], [0.242, 2.911, 7.821], [5.695, 11.782, 10.551], [12.148, 3.093, 2.194], [12.215, 10.704, 12.658], [0.08, 7.633, 6.774], [1.641, 3.864, 5.635], [5.47, 7.802, 0.818], [7.712, 1.432, 10.377], [2.343, 2.033, 9.383], [14.173, 5.772, 4.661], [13.35, 13.829, 9.981], [8.304, 9.333, 12.606], [3.336, 8.611, 4.919], [6.306, 13.538, 3.411], [4.123, 5.396, 12.387], [6.895, 3.95, 0.92], [11.648, 8.453, 3.948], [9.334, 7.455, 1.014], [0.971, 12.814, 6.346], [5.333, 5.68, 7.431], [9.379, 4.126, 8.076], [1.467, 8.032, 12.434], [11.764, 6.895, 7.603], [8.219, 6.963, 4.8], [2.206, 10.607, 1.37], [10.426, 0.341, 13.046], [6.241, 10.151, 2.126], [5.987, 0.417, 13.922], [4.058, 1.251, 6.242], [2.207, 14.123, 12.839], [10.802, 3.699, 5.724], [11.127, 4.067, 14.101], [7.055, 3.415, 4.705], [13.396, 13.496, 1.142], [1.88, 0.598, 2.771]]}}, "structure_relaxed_by_dft": {"cubic_cell_side_angstrom": 14.303, "positions_angstrom": {"As": [[10.264, 6.586, 3.311], [5.537, 9.186, 12.634], [10.109, 12.909, 3.464], [12.771, 5.661, 9.967], [5.81, 9.253, 5.871], [5.571, 7.262, 11.041], [13.442, 6.332, 13.416], [6.893, 12.69, 12.795], [3.877, 8.303, 9.481], [5.583, 2.109, 11.73]], "Si": [[9.117, 1.914, 4.869], [12.484, 13.23, 3.343], [13.79, 11.623, 11.099], [11.354, 12.739, 14.042], [5.71, 8.117, 7.929], [4.067, 10.156, 2.976], [5.407, 1.266, 4.187], [4.421, 12.102, 4.306], [7.781, 10.653, 10.322], [6.26, 4.15, 12.827], [8.563, 13.862, 11.495], [8.97, 5.323, 0.033], [2.694, 13.57, 4.813], [1.334, 8.216, 0.74], [0.944, 0.853, 11.212]], "Te": [[11.318, 9.498, 8.575], [2.544, 6.396, 2.019], [13.139, 7.952, 1.172], [12.918, 0.988, 4.736], [8.674, 9.587, 5.054], [5.208, 11.65, 6.682], [11.304, 3.46, 9.785], [3.074, 6.064, 8.254], [13.969, 10.173, 9.041], [14.18, 2.785, 12.424], [0.604, 4.305, 1.653], [9.562, 12.324, 9.677], [3.805, 2.516, 2.699], [8.98, 0.107, 6.589], [7.981, 8.548, 8.943], [9.442, 0.982, 2.542], [11.564, 7.191, 11.702], [11.744, 14.299, 7.004], [8.299, 5.359, 11.903], [13.71, 11.263, 4.468], [1.931, 11.396, 11.606], [2.259, 2.756, 13.83], [9.745, 11.555, 1.282], [0.411, 2.699, 8.003], [5.625, 11.959, 10.516], [12.175, 3.521, 2.352], [12.023, 10.724, 12.671], [0.431, 7.287, 7.239], [1.944, 3.496, 5.833], [5.349, 7.663, 0.417], [7.647, 1.517, 10.202], [2.553, 1.806, 9.539], [0.157, 5.491, 5.133], [13.321, 13.923, 10.173], [8.218, 9.63, 12.588], [3.711, 8.251, 4.604], [6.234, 13.434, 3.101], [4.136, 5.554, 12.49], [7.024, 3.98, 0.961], [11.331, 8.744, 4.311], [9.389, 7.598, 1.01], [0.962, 12.572, 6.328], [5.811, 5.656, 7.471], [9.398, 4.212, 7.97], [1.175, 7.914, 12.538], [11.874, 6.906, 7.707], [8.093, 6.896, 4.825], [2.14, 10.544, 1.393], [10.38, 0.493, 12.938], [6.251, 9.947, 1.786], [5.966, 0.58, 13.804], [4.094, 0.77, 6.313], [2.308, 13.9, 12.893], [10.682, 3.82, 5.513], [11.139, 4.031, 14.158], [6.937, 3.161, 4.823], [13.282, 13.754, 1.002], [1.982, 0.432, 2.659]]}}, "run_times": ["a learned potential's quench at 0.5 K/ps in LAMMPS, 4 melts to a run, 4 runs (400 atoms): 5,148 to 7,121 s each on 4 vCPUs (AMD EPYC, Intel Xeon).", "a learned potential's quench of 6 small cells in LAMMPS (80 atoms): 236 s on 4 vCPUs (AMD EPYC).", "r²SCAN-D3 relaxation, 6 runs (80 to 83 atoms): 108 to 656 s each on 16 vCPUs (AMD EPYC, Intel Xeon).", "r²SCAN-D3 single point, 6 runs (80 to 83 atoms): 10 to 15 s each on 16 vCPUs (AMD EPYC).", "HSE06 single point, 6 runs (80 to 83 atoms): 31 to 71 s each on 16 vCPUs (AMD EPYC, Intel Xeon)."]}